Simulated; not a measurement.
{"film": "amorphous In–Ga oxide (In:Ga = 1:5)", "defect": "one Cl in place of an O", "series": "Cl atoms in place of O in amorphous In–Ga oxide (In:Ga = 1:5), from site to site", "method": "Plane-wave PAW DFT in our DFT code, at the one k-point (¼, ¼, ¼) and at the film's own fixed lattice. r²SCAN found the structures, with the middle of a smooth cutoff at 330 eV in the searches and then at 540 eV. HSE06, DD-PBE0 and HISS are single points at those structures, at 510 eV. DD-PBE0 has 1/ε∞ = 0.298 of exact exchange, by the film's calculated ε∞, and HISS is a double range-separated hybrid. An even number of electrons was relaxed without spin, and then tested for a lower magnetic state in r²SCAN, but not in the hybrids. \"HSE06, relaxed\" is no single point, but has each structure converged again in HSE06. At each charge DFT relaxed starting structures about the site. Where a first round of those gave a form of the wanted sort, with an even number of electrons, a learned potential proposed more. The lowest form of that sort was taken, which needn't be the lowest in the cell. Where hops were searched, it then settled, step by step, into any lower minimum that it reaches with its charge kept, either over less than 0.2 eV or, if that minimum is no hop away, by a way no higher than its lowest hop. The film wasn't annealed about it. At +1 it's the ion Cl⁻ at the chosen O's site, or within 2.5 Å of it. At −1, r²SCAN searched for a form that traps two further electrons on metals, of which one lies within 4.2 Å of that site or of the ion. Where there is none, or the level (+1/−1) lies over the conduction edge, it's a shallow donor as far as this search shows, and any such trap is at most metastable. Its starts had the ion at or beside its site, so that form and level are for an ion that has had no time to diffuse away. Parting into a neutral vacancy and a distant ion is often lower, and is estimated apart, where both were calculated. That adds the vacancy's formation energy to that of the added ion that is its cell's lowest in r²SCAN, with no interaction or barrier. Charge 0 wasn't searched, since all three traps of one electron that we tested gave it to the band in a larger cell. A hop moves the defect by over 1.5 Å, or changes which anions are bonded to each other. It keeps its charge all the way, and in r²SCAN has a barrier back of at least 0.15 eV. Ways on which the charge leaves for a band weren't aimed at, and don't count. A move of under 2.5 Å counts only if the ion both loses a metal and gains one. Changing places with an O was hardly searched. A hop may only cross the void that it's in, and leaving that can take several times as much, so the lowest doesn't show how mobile it is. Its hops were aimed at places between the film's atoms. Most leave its own site vacant, though an O may move in. Those by way of a second vacancy, which may be far lower, weren't searched. A hop's barrier is r²SCAN's highest saddle over the start, with no zero-point energy or correction for images. Where it has several, those within 0.1 eV of that one were tested too, and some lower ones, as where its prefactor is large. Its rate adds the waiting time over any of them that lengthens the wait by a quarter or more in some method. An untested one may still be the slowest. A rate is along that one way, and counts no time in any minimum but the start. A hop's end may fall further. A single hop may be undone, so these aren't the activation energies of diffusion. Climbing-image nudged elastic bands (NEBs) ran towards the likeliest neighbouring minima. A saddle was sought at each hump, and any that converged was relaxed down both sides, until saddles, or NEBs with no hump, joined the two ends, or a few rounds had run. The lowest hops found are given, with each sort of end in turn. Rates are from harmonic transition-state theory with quantum modes and no thermal expansion, times Skodje and Truhlar's tunnelling factor for a parabolic barrier. A prefactor is one saddle's rate divided by exp(−barrier/kT), so it includes the zero-point energy, which the barrier leaves out. Every method's rate has r²SCAN's prefactor, in which any other mode within 15 cm⁻¹ of zero counts as 15. The modes are the whole cell's, at the lower cutoff. Structures and charges are r²SCAN's. A way that was still unjoined after a few rounds of NEBs was dropped, unless those put it under every joined hop, in which case more were run. In, Ga and Zn count as bonded to O, F or N within 2.65, 2.35 and 2.5 Å, and to Cl within 0.35 more. Two anions are bonded within 2.1 Å, or 2.3 with Cl. A metal's count of O leaves out an added O₂. Its bond to O is broken or made if it passes that length by 0.15 Å on both sides.", "film's_making": "The film is modelled by 8 cubic, periodic and stoichiometric cells of 180 atoms, with no surface and no hydrogen of their own. A learned potential cooled each from a melt, at 10 K/ps from 1,900 to 700 K, at no pressure. r²SCAN relaxed the cells to zero pressure, though a cube keeps a shear stress of about 1 GPa, and aged them: it put a vacancy (neutral, and +2) or a proton at each O, or a hydride beside each metal atom, relaxed, undid that and relaxed again, and kept any form that was over 0.04 eV lower with no O–O or metal–metal bond. A wider search can still find lower ones. A sputtered or ALD film isn't made so, and its structure may differ.", "known_errors": "At 14 sites of seven such defects in two compositions, r²SCAN's search was repeated with about twice the starts and paths. Two, of F and Cl in an O's place, found lower starts and hadn't ended. Of the others' 14 lowest barriers, eight stayed within 0.05 eV, and six fell, by 3 to 23%, so a lower hop is often missed. Converged again in cells four times as large, in r²SCAN at the lower cutoff, 13 barriers moved by 0.06 eV (root mean square; 4% of their mean), and one of them by about 20%. Another, which moves 26 atoms, didn't converge there. At the same structures, 94 r²SCAN barriers, none of them O₂'s, differed in VASP by 0.05 eV (root mean square; 4% of their mean), and the oxide ion's by 9%. Against the RPA at the same structures, 131 barriers of F, Cl, N₂ and the oxide ion differed by 8% in r²SCAN, 4% in HSE06, 5% in DD-PBE0 and 14% in HISS (root mean squares, over their mean of 1.3 eV). These defects' prefactors weren't tested, and nor was the harmonic approximation.", "lab_check": "We know of no measured barrier or rate that is surely this defect's, so these values are unchecked.", "cell": {"atoms": "In12 Ga60 O108", "side_Å": 13.06, "film's_density_g/cm³": 5.5}, "site": "cell 4, site 140 (Ga4), an O that was chosen at random, apart from its cell's others", "charges": [{"charge": "+1", "start": {"it_is": "a chloride ion", "its_anions": [{"atom": "Cl", "its_metals_(and_how_many_O_each_has)": "Ga at 2.31 Å (4 O), Ga at 2.56 Å (4 O), Ga at 2.67 Å (4 O)", "Bader_charge_e": -0.68}]}, "search": "18 relaxations at neighbouring places, 14 NEBs and 17 saddles, some of which may be the same", "hops": [{"hop": "Cl moves to another place", "its_move_Å": 3.78, "its_metals": {"kept": "none", "lost": "Ga3", "gained": "InGa"}, "from_its_site_at_the_start_and_the_end_Å": [0.6, 3.3], "an_O_ends_within_1_Å_of_where_it_was": false, "saddles_on_the_way": 1, "film's_change": {"furthest_move": "Cl by 3.78 Å", "move_over_0.5_Å": "1 Cl and 4 O", "bonds_broken": "1 In–O and 1 Ga–O", "bonds_made": "1 Ga–O"}, "saddle": {"its_unstable_mode_moves_most": "Cl", "its_anions": [{"atom": "Cl", "its_metals_(and_how_many_O_each_has)": "Ga at 2.23 Å (4 O), Ga at 2.45 Å (4 O), Ga at 2.58 Å (4 O)", "Bader_charge_e": -0.65}], "atoms_within_3.5_Å_of_the_moving_Cl_xyz": "Cl 0.00 0.00 0.00; Ga 1.18 -1.75 0.70; Ga -0.06 0.92 2.27; Ga -1.43 2.04 -0.67; O -1.89 0.52 -1.78; O 0.98 -0.76 2.37; O -1.13 2.14 1.16; O 0.96 -2.47 -1.06; O -0.05 2.41 -1.74; O 2.81 -1.16 0.03; Ga -2.98 -0.84 -1.29; Ga -0.72 0.45 -3.29", "imaginary_wavenumber_cm⁻¹": 107}, "end": {"it_is": "a chloride ion", "its_anions": [{"atom": "Cl", "its_metals_(and_how_many_O_each_has)": "In at 2.52 Å (5 O), Ga at 2.59 Å (4 O)", "Bader_charge_e": -0.67}]}, "end_over_the_start_eV": {"r²SCAN": -0.48, "HSE06": -0.47, "DD-PBE0": -0.46, "HISS": -0.47}, "barrier_eV": {"r²SCAN": 1.3, "HSE06": 1.28, "DD-PBE0": 1.26, "HISS": 1.24}, "barrier's_range_across_methods": {"eV": 0.06, "percent_of_their_mean": 5}, "zero-point_change_eV": 0.02, "rates": {"100 °C": {"prefactor_THz": 5.6, "log10_of_the_rate_per_second": {"r²SCAN": -4.8, "HSE06": -4.6, "DD-PBE0": -4.2, "HISS": -4.0}, "range_in_decades": 0.8}, "250 °C": {"prefactor_THz": 6.6, "log10_of_the_rate_per_second": {"r²SCAN": 0.3, "HSE06": 0.5, "DD-PBE0": 0.7, "HISS": 0.9}, "range_in_decades": 0.6}, "400 °C": {"prefactor_THz": 7.1, "log10_of_the_rate_per_second": {"r²SCAN": 3.1, "HSE06": 3.3, "DD-PBE0": 3.4, "HISS": 3.6}, "range_in_decades": 0.4}}}], "barriers_of_the_other_hops_that_were_found,_in_r²SCAN_at_the_lower_cutoff_eV": [2.62], "notes": ["r²SCAN's search also met a minimum 0.56 eV under the start, with the defect 4.0 Å away and 14 of the atoms moved by over 0.5 Å. That may be a gain of the film's own.", "At the start, relaxing in HSE06 led to another structure, with a move of 0.6 Å, so that has no value."]}], "note_on_the_runs": "A run of rough relaxations has up to four, with the time of all and the steps of the longest.", "run_times": ["rough r²SCAN relaxations of a search, in our DFT code, 5 runs (180 atoms): 364 to 2,553 s each on 4 vCPUs (AMD EPYC, Intel Xeon).", "rough r²SCAN bands, with their saddles and descents, in our DFT code, 14 runs (180 atoms): 195 to 3,406 s each on 4 vCPUs (AMD EPYC, AMD EPYC 9755, Intel Xeon).", "r²SCAN saddle search and single point, in our DFT code (180 atoms): 268 s on 8 vCPUs (AMD EPYC).", "single points in HSE06, DD-PBE0, HISS, with the search for lower states, in our DFT code, 2 runs (180 atoms): 43 to 57 s each on one H100.", "HSE06 saddle search and single point, in our DFT code (180 atoms): 39 s on one H100.", "r²SCAN relaxation and single point, in our DFT code (180 atoms): 629 s on 8 vCPUs (AMD EPYC 9755).", "HSE06 relaxation and single point, in our DFT code (180 atoms): 22 s on one H100.", "the whole cell's rough r²SCAN force constants, by finite differences, in our DFT code, 2 runs (180 atoms): 204 to 235 s each on one H100."]}